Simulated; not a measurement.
{"material": "Fm-3m Pt(111) on P6₃/mmc InSe(0001)", "family": "metals on semiconductors and insulators", "design": {"substrate": "InSe", "film": "Pt", "fit": 1}, "method": "One abrupt interface between two stoichiometric slabs in vacuum, at 0 K, with the film strained to the substrate. Each crystal was relaxed beforehand in r²SCAN+rVV10 in VASP. The learned potential PET-MAD ranked its faces and endings, and with D3 chose the arrangement, and but for a ferromagnet set the film's thinning and inner displacements and each slab's far face, which DFT holds as they are. r²SCAN+rVV10 in our DFT code (PAW, 480 eV, dipole correction) relaxed up to 6 Å on each side of the interface, and the same atoms of each slab alone, for up to three pairs of endings. The values are those of the pair with the highest work of separation less what its two cuts cost in the potential. Band edges are those of the unstrained bulk crystals in HSE06, plus any spin–orbit shift from r²SCAN in VASP, lined up by the atoms' potentials in each slab's middle, and followed to the interface along any field there.", "check_against_measurements": {"summary": "The barriers were compared with published measurements on 249 pairs, whatever face was measured and with a pair's two barriers related by its measured gap, and were 0.45 eV off for electrons and 0.53 for holes (root mean square), with the largest misses on wide gaps. Their differences between two substrates under one metal beat predicting none, though for electrons only narrowly without the gaps of over 5 eV, but those between two metals on one substrate didn't: they were 0.44 eV off against 0.38, though 70% of those measured at 0.2 eV or more had the right sign. The works were compared with those of 62 pairs, mostly from liquid drops on ceramics or glass and then raised by 28% (the median by which the solid metals' calculated surface energies exceed their liquids' measured surface tensions), and were 0.76 J/m² too high on average, most of all on nitrides, SiC and diamond, and their differences were worse than predicting none (1.04 against 0.54 J/m²). The dipole is unchecked. Where two metals' barriers were calculated to differ by 0.65 eV or more, the measured difference was typically a third of that, so a ranking of metals is the calculation's, and may not hold in real contacts. The 25 electron barriers that were calculated at 0.6 eV or less, with 1.5 eV or more for holes, were 0.5 eV too low on average. About a fifth of the library was added after this comparison: most of its magnets, ordered alloys and semimetals, every crystal of over 24 atoms, and those with Pr, Nd or a noble gas. Eleven electron barriers with those metals, seven of them Cr's, were then 0.77 eV off, or 0.43 without Cr on BN, which was 2.2 eV too low. Three more were stopped unfinished.", "properties": {"electron barrier": {"bar": "missed, with an error in a change of substrate of 0.63 eV, against a bar of 0.40 and 1.31 for predicting no change", "least_change_taken_as_resolved": "0.65 eV"}, "hole barrier": {"bar": "missed, with an error in a change of substrate of 0.80 eV, against a bar of 0.40 and 1.71 for predicting no change", "least_change_taken_as_resolved": "0.8 eV"}}, "failed": {"a barrier's change between two metals on one substrate": "an error of 0.44 eV, against a bar of 0.40 and 0.38 for predicting no change", "work of separation": "an error in a change of 1.04 J/m², against a bar of 0.45 and 0.54 for predicting no change"}}, "known_limit": "Against measurements of liquid metals on crystals with a gap, this method's works of separation did worse than predicting no change. They are those of ideal, clean faces, and can be many times the measured ones, above all on diamond, SiC and nitrides.", "warnings": ["Nothing tests whether the two crystals would react, or whether this interface could be grown. Other faces, endings or oxygen contents can give very different values."], "caution": "Some of these results are doubtful; see the notes after them.", "substrate": {"formula": "InSe", "space_group": "P6_3/mmc", "lattice_lengths_A": [4.026, 4.026, 16.911], "face": "(0001)", "cells_in_the_ending": 1, "outer_planes_before_relaxing": "Se, In at 1.3 Å", "hse06_gap_eV": 1.12, "spin_orbit_coupling_included": true, "bare_ionisation_energy_eV": 5.69, "bare_electron_affinity_eV": 4.57}, "film": {"formula": "Pt", "space_group": "Fm-3m", "lattice_lengths_A": [3.935, 3.935, 3.935], "face": "(111)", "cells_in_the_ending": 1, "outer_planes_before_relaxing": "Pt, Pt at 2.3 Å", "bare_work_function_eV": 5.75}, "fit": "9 cells of Pt(111) on 4 of InSe(0001), with [01-1] along [11-20], in 56.1 Å² and 102 atoms; the film is strained by −3.6% and −3.6% in the plane and +4.9% along its normal", "values": {"electron_barrier_eV": 0.14, "hole_barrier_eV": 0.98, "work_of_separation_J_per_m2": 0.84, "shortest_distance_across_A": 2.55, "interface_dipole_eV": 1.04}, "standard_errors": {"electron_barrier_eV": 0.2, "hole_barrier_eV": 0.2}, "definitions": {"electron_barrier_eV": "The substrate's conduction edge less the Fermi level.", "hole_barrier_eV": "The Fermi level less the substrate's valence edge.", "work_of_separation_J_per_m2": "The energy to part the interface into two relaxed slabs, with the film still strained.", "shortest_distance_across_A": "The shortest distance between an atom of the substrate and one of the film.", "interface_dipole_eV": "How far joining raises the film's levels against the substrate's, from where a common vacuum level puts them.", "standard_errors": "Rough allowances for tied endings, a field in a slab or charge in r²SCAN's bands. They aren't statistical, and leave out the method's own error."}, "search": ["the learned potential PET-MAD, with D3's dispersion, relaxed 32 placings, and has a work of separation of 0.90 J/m² for this one", "InSe ends, before relaxing and in one cell of its face, in Se, In at 1.3 Å"], "other_endings": [], "bonding": "shortest distance across 2.55 Å (Pt–Se, the film's atom first); contacts within 1.17 times their covalent radii and 0.7 Å of both atoms' shortest: Pt–Se 10.7 per nm² at 2.55–2.81 Å", "structure": {"cell_A": [[8.051, 0.0, 0.0], [-4.026, 6.973, 0.0], [0.0, 0.0, 50.4]], "symbols": "Se In In Se Se In In Se Se In In Se Se In In Se Se In In Se Se In In Se Se In In Se Se In In Se Se In In Se Se In In Se Se In In Se Se In In Se Pt Pt Pt Pt Pt Pt Pt Pt Pt Pt Pt Pt Pt Pt Pt Pt Pt Pt Pt Pt Pt Pt Pt Pt Pt Pt Pt Pt Pt Pt Pt Pt Pt Pt Pt Pt Pt Pt Pt Pt Pt Pt Pt Pt Pt Pt Pt Pt Pt Pt Pt Pt Pt Pt", "substrate_atoms": 48, "positions_from_the_learned_potential_A": [[0.01, 2.33, 6.82], [2.02, 1.17, 8.09], [2.01, 1.16, 10.89], [0.0, 2.32, 12.16], [2.01, 1.16, 15.28], [0.0, 2.32, 16.55], [0.0, 2.32, 19.34], [2.01, 1.16, 20.61], [0.0, 2.32, 23.74], [2.01, 1.17, 25.02], [1.99, 1.18, 27.85], [-0.01, 2.27, 29.24], [-2.01, 5.82, 6.82], [0.01, 4.66, 8.09], [0.0, 4.65, 10.89], [-2.01, 5.81, 12.16], [0.0, 4.65, 15.28], [-2.01, 5.81, 16.55], [-2.01, 5.81, 19.34], [0.0, 4.65, 20.61], [-2.01, 5.81, 23.74], [-0.0, 4.64, 25.02], [0.03, 4.56, 27.86], [-2.04, 5.76, 29.05], [4.03, 2.33, 6.82], [6.04, 1.17, 8.09], [6.04, 1.16, 10.89], [4.03, 2.32, 12.16], [6.04, 1.16, 15.28], [4.03, 2.32, 16.55], [4.03, 2.32, 19.34], [6.04, 1.16, 20.61], [4.03, 2.32, 23.74], [6.04, 1.17, 25.0], [6.09, 1.17, 27.81], [4.06, 2.37, 29.05], [2.02, 5.82, 6.82], [4.03, 4.66, 8.09], [4.03, 4.65, 10.89], [2.01, 5.81, 12.16], [4.03, 4.65, 15.28], [2.01, 5.81, 16.55], [2.01, 5.81, 19.34], [4.03, 4.65, 20.61], [2.01, 5.81, 23.74], [4.03, 4.65, 24.94], [4.06, 4.63, 27.68], [2.1, 5.77, 29.04], [3.18, 1.08, 43.58], [3.18, 2.63, 41.16], [-0.85, 6.51, 38.8], [2.67, 0.79, 36.44], [2.05, 1.98, 34.09], [0.09, 0.85, 31.56], [4.52, 3.41, 43.58], [4.52, 4.96, 41.16], [4.52, 1.86, 38.8], [4.01, 3.13, 36.36], [3.39, 4.31, 33.84], [1.41, 3.16, 31.67], [-2.19, 5.73, 43.58], [1.84, 0.31, 41.16], [-2.19, 4.18, 38.8], [-2.7, 5.44, 36.34], [-3.32, 6.63, 33.93], [2.74, 5.49, 31.45], [5.86, 1.08, 43.58], [5.86, 2.63, 41.16], [1.83, 6.51, 38.8], [5.36, 0.79, 36.42], [4.73, 1.99, 34.02], [2.77, 0.84, 31.7], [-0.85, 3.41, 43.58], [-0.85, 4.96, 41.16], [-0.85, 1.86, 38.8], [-1.37, 3.12, 36.4], [-1.98, 4.31, 33.94], [4.09, 3.14, 31.45], [0.49, 5.73, 43.58], [4.52, 0.31, 41.16], [0.49, 4.18, 38.8], [-0.02, 5.44, 36.44], [-0.63, 6.63, 34.1], [-2.58, 5.51, 31.47], [0.49, 1.08, 43.58], [0.5, 2.63, 41.16], [-3.53, 6.51, 38.8], [-0.02, 0.78, 36.39], [-0.64, 1.98, 34.04], [5.44, 0.84, 31.65], [1.83, 3.41, 43.58], [1.84, 4.96, 41.16], [1.83, 1.86, 38.8], [1.32, 3.11, 36.43], [0.71, 4.3, 34.09], [-1.26, 3.17, 31.58], [3.18, 5.73, 43.58], [7.2, 0.31, 41.16], [3.18, 4.18, 38.8], [2.67, 5.43, 36.36], [2.06, 6.62, 34.01], [0.08, 5.5, 31.69]], "relaxed_positions_A": [[0.01, 2.33, 6.82], [2.02, 1.17, 8.09], [2.01, 1.16, 10.89], [0.0, 2.32, 12.16], [2.01, 1.16, 15.28], [0.0, 2.32, 16.55], [0.0, 2.32, 19.34], [2.01, 1.16, 20.61], [0.0, 2.32, 23.74], [2.01, 1.16, 25.02], [1.95, 1.21, 27.84], [-0.01, 2.32, 29.31], [-2.01, 5.82, 6.82], [0.01, 4.66, 8.09], [0.0, 4.65, 10.89], [-2.01, 5.81, 12.16], [0.0, 4.65, 15.28], [-2.01, 5.81, 16.55], [-2.01, 5.81, 19.34], [0.0, 4.65, 20.61], [-2.01, 5.81, 23.74], [-0.0, 4.65, 25.02], [0.0, 4.58, 27.84], [-2.05, 5.79, 29.08], [4.03, 2.33, 6.82], [6.04, 1.17, 8.09], [6.04, 1.16, 10.89], [4.03, 2.32, 12.16], [6.04, 1.16, 15.28], [4.03, 2.32, 16.55], [4.03, 2.32, 19.34], [6.04, 1.16, 20.61], [4.03, 2.32, 23.74], [6.04, 1.17, 25.01], [6.1, 1.2, 27.82], [4.04, 2.37, 29.08], [2.02, 5.82, 6.82], [4.03, 4.66, 8.09], [4.03, 4.65, 10.89], [2.01, 5.81, 12.16], [4.03, 4.65, 15.28], [2.01, 5.81, 16.55], [2.01, 5.81, 19.34], [4.03, 4.65, 20.61], [2.01, 5.81, 23.74], [4.03, 4.65, 24.96], [4.04, 4.64, 27.72], [2.06, 5.8, 29.06], [3.16, 1.15, 43.61], [3.17, 2.7, 41.19], [-0.86, 6.58, 38.83], [2.67, 0.8, 36.44], [2.04, 1.97, 34.05], [0.05, 0.81, 31.59], [4.51, 3.47, 43.61], [4.51, 5.02, 41.19], [4.51, 1.93, 38.83], [4.01, 3.13, 36.38], [3.39, 4.29, 33.89], [1.39, 3.13, 31.61], [-2.2, 5.8, 43.61], [1.82, 0.38, 41.19], [-2.2, 4.25, 38.83], [-2.7, 5.45, 36.39], [-3.32, 6.62, 33.98], [2.71, 5.46, 31.5], [5.85, 1.15, 43.61], [5.85, 2.7, 41.19], [1.82, 6.58, 38.83], [5.36, 0.8, 36.44], [4.72, 1.97, 34.04], [2.75, 0.81, 31.67], [-0.86, 3.47, 43.61], [-0.86, 5.02, 41.19], [-0.86, 1.93, 38.83], [-1.36, 3.13, 36.42], [-1.98, 4.29, 33.98], [4.07, 3.12, 31.51], [0.48, 5.8, 43.61], [4.51, 0.38, 41.19], [0.48, 4.25, 38.83], [-0.01, 5.45, 36.45], [-0.64, 6.62, 34.09], [-2.61, 5.47, 31.54], [0.48, 1.15, 43.61], [0.48, 2.7, 41.19], [-3.55, 6.58, 38.83], [-0.01, 0.79, 36.41], [-0.65, 1.97, 34.05], [5.42, 0.81, 31.67], [1.82, 3.47, 43.61], [1.82, 5.02, 41.19], [1.82, 1.93, 38.83], [1.32, 3.12, 36.42], [0.7, 4.29, 34.06], [-1.29, 3.14, 31.59], [3.16, 5.8, 43.61], [7.19, 0.38, 41.19], [3.16, 4.25, 38.83], [2.67, 5.44, 36.38], [2.05, 6.61, 34.04], [0.06, 5.47, 31.67]], "largest_force_eV_per_A": 0.042}, "notes_on_the_results": {"warnings": ["The Fermi level has reached r²SCAN's own conduction band, whose carriers hold it back, so the barriers are less sure. The edges are read just behind the relaxed atoms.", "The interface has rearranged, moving an atom of Pt in Pt by 2.1 Å. The work includes that, and another search could end elsewhere."]}, "run_times": ["structure search with the learned potential PET-MAD and D3 (102 atoms): 135 s on 16 vCPUs (AMD EPYC).", "r²SCAN+rVV10 potentials and edges of a bulk crystal in our DFT code (8 atoms): 8 s on 16 vCPUs (Intel Xeon).", "HSE06 band edges of a bulk crystal in our DFT code (8 atoms): 14 s on 16 vCPUs (Intel Xeon).", "r²SCAN+rVV10 relaxation of a slab in our DFT code, 3 runs (48 to 102 atoms): 20 to 200 s each on 16 vCPUs (AMD EPYC).", "r²SCAN+rVV10 single point of a slab in our DFT code (102 atoms): 191 s on 60 vCPUs (AMD EPYC).", "r²SCAN+rVV10 single point of a slab in our DFT code, 2 runs (48 to 54 atoms): 113 to 139 s each on 16 vCPUs (AMD EPYC)."]}